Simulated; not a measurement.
{"subject": "Diffusion of Si in place of Ta, with one Ta vacancy, along the (11-21) twin boundary of TaN (WC type)", "series": ["Vacancies, alone or with a guest, diffusing along the (11-21) twin boundary of TaN (WC type), in which the moving element changes", "Diffusion of Si in place of Ta, with one Ta vacancy, along grain boundaries of TaN (WC type), in which the boundary changes"], "method": "Plane-wave PAW r²SCAN in our DFT code, at a cutoff of 510 eV, with no spin–orbit coupling, zero-point energy, tunnelling or entropy. The periodic cell has 176 sites and one defect, 8.2 Å from its images. Its size is fixed, as are the atoms at its second boundary, 14.7 Å away. The perfect crystal's cell has 128 sites, and meshes that are about as dense. The perfect crystal's lowest form was also relaxed in r²SCAN in a cell of 432 sites. That changes its lowest energy by -0.19 eV in r²SCAN, and the segregation energies count from there. PBEsol and RPBE take r²SCAN's change. The perfect crystal's barriers are still the smaller cell's. A learned potential proposed the defect's forms and the hops between them, some of several atoms at once, within about 4.5 Å of the boundary. An optimiser of ours then relaxed on r²SCAN's forces the forms that might be lowest, and the forms and saddles of the lowest routes, aiming at 0.03 eV/Å, on 6 k-points and with a Gaussian smearing of 0.25 eV. Those runs had no spin. Hops in which atoms pass from site to site in a ring round the cell were left out. Each relaxed hop was traced from end to end, in steps that move no atom by more than about 1 Å, so a short one may have no points but its ends and its top. No frequencies were calculated. Each energy is a single point on 31 k-points, with a search for lower electronic states, extrapolated from a smearing of 0.15 eV. There the program solves a few k-points and interpolates to the rest, and the search's trials take a coarser mesh. The other methods are such single points on r²SCAN's deciding structures, on 31 k-points, scaled to their own volume of TaN: PBEsol (480 eV, lengths × 0.9954) and RPBE (480 eV, lengths × 1.0098). Lengths, charges and moments are r²SCAN's. A route is a chain of hops that carries Si on without end, at least partly along the named direction, and its migration barrier is its highest point over that defect's lowest form. A guest and its vacancy or extra atom travel together, within about half the cell's width, so routes on which they part are left out. Of the host's atoms only Ta was sent from site to site, so forms and routes with antisites weren't sought, though any that turned up count. They could raise or lower the barrier. Each migration barrier counts from the lowest state in its own cell, so where the boundary binds the mover it can have a higher one than the crystal and still carry more.", "known_errors": "In random cases without a gap, a second search, twice as hard and on another potential, changed the easiest direction's value by 0.03 eV on average (2% of the mean value), and by over 0.1 eV in 4 of 32, and the other direction's by 0.02 eV on average (1% of the mean value), and by over 0.1 eV in 3 of 32. In tests, mostly of metals' grain boundaries, a new search in a cell of about twice the area changed the easiest direction's value by 0.15 eV on average (8% of the mean value), and by over 0.1 eV in 7 of 12, and the other direction's by 0.13 eV on average (6% of the mean value), and by over 0.1 eV in 3 of 11. One ordered boundary or interface at 0 K isn't a real one, which is more disordered and has many routes. ", "lab_check": "Too few measurements could be compared to pass or fail our migration barriers in conducting compounds. The mean error of r²SCAN was 1.56 eV for 3 loosely measured activation energies of guests in films of TiN (205% of their size, with all of ours too high). Such measurements disagree widely, and a film may have open gaps between its grains.", "clean_boundary": {"method": "r²SCAN", "crystal": "WC type", "disorientation_deg": 78.97, "energy_J_m2": 2.446, "excess_volume_A": 0.28, "roomiest_hole_radius_A": 1.85, "roomiest_hole_radius_in_the_bulk_A": 1.84, "repeat_in_coincidence_cells": 1, "found_by": "A search of 649 trials on interatomic potentials, ranked by the learned PET-MAD, varied the grains' slide, the boundary's number of atoms and its repeat, at the crystal's composition. r²SCAN relaxed the lowest candidates, and this is the lowest of those that ended soundly, or the simplest that ties with it."}, "doubts": ["Some of these results are doubtful; see the notes after them."], "in_the_perfect_crystal": [{"defect": "Si in place of Ta, with one Ta vacancy", "searched": {"PET-MAD": {"starts": 41, "forms": 28, "paths": 264}, "r²SCAN": {"forms": 3, "paths": 2, "further_tops_looked_at": 1}}, "forms": [{"form": "A", "Si": {"neighbours_A": {"N": [1.77, 1.77, 1.77]}, "next_atom_beyond_those_A": 3.07, "Voronoi_volume_A3": 11.8, "from_the_nearest_Ta_site_A": 1.02, "Bader_charge_e": 2.43, "moment_muB": -0.01}, "emptiest_Ta_site_before_it_was_emptied": {"neighbours_A": {"N": [2.23, 2.23, 2.23, 2.23, 2.23, 2.23]}, "next_atom_beyond_those_A": 2.88, "Voronoi_volume_A3": 10.8}, "nearest_atom_to_that_site_now_A": 1.87, "Si_to_that_A": 1.87, "over_the_lowest_form_eV": {"r²SCAN": 0.0}}, {"form": "B", "Si": {"neighbours_A": {"N": [1.73, 1.73]}, "next_atom_beyond_those_A": 2.47, "Voronoi_volume_A3": 12.4, "from_the_nearest_Ta_site_A": 1.47, "Bader_charge_e": 1.84, "moment_muB": -0.0}, "emptiest_Ta_site_before_it_was_emptied": {"neighbours_A": {"N": [2.23, 2.23, 2.23, 2.23, 2.23, 2.23]}, "next_atom_beyond_those_A": 2.88, "Voronoi_volume_A3": 10.8}, "nearest_atom_to_that_site_now_A": 1.47, "Si_to_that_A": 1.47, "over_the_lowest_form_eV": {"r²SCAN": 0.49}}], "main_hops": [{"hop": 1, "between_forms": ["B", "B"], "atoms_that_move_A": [["Ta", 3.04], ["Si", 1.56]], "Si_at_the_top": {"neighbours_A": {"N": [1.96, 1.97]}, "next_atom_beyond_those_A": 2.33, "Voronoi_volume_A3": 11.2, "Bader_charge_e": 1.13, "moment_muB": 0.0}, "top_over_its_two_ends_eV": {"r²SCAN": [3.29, 3.29]}, "top_over_the_lowest_form_eV": {"r²SCAN": 3.78}}], "lowest_route_in_any_direction": {"hops_in_a_repeat": 3, "repeat_A": 2.94, "highest_hop": 1, "migration_barrier_eV": {"r²SCAN": 3.78, "PBEsol": 3.64, "RPBE": 3.33}}}], "at_the_boundary": [{"defect": "Si in place of Ta, with one Ta vacancy", "searched": {"PET-MAD": {"starts": 89, "forms": 77, "paths": 424}, "r²SCAN": {"forms": 11, "paths": 8, "further_tops_looked_at": 5}}, "forms": [{"form": "A", "Si": {"height_A": 0.81, "neighbours_A": {"N": [1.78, 1.83]}, "next_atom_beyond_those_A": 2.56, "Voronoi_volume_A3": 12.1, "from_the_nearest_Ta_site_A": 0.71, "Bader_charge_e": 1.19, "moment_muB": 0.0}, "emptiest_Ta_site_before_it_was_emptied": {"height_A": 2.08, "neighbours_A": {"N": [2.17, 2.23, 2.23, 2.24, 2.25, 2.4]}, "next_atom_beyond_those_A": 2.86, "Voronoi_volume_A3": 11.1}, "nearest_atom_to_that_site_now_A": 2.09, "Si_to_that_A": 3.43, "over_the_lowest_form_eV": {"r²SCAN": 0.0}}, {"form": "B", "Si": {"height_A": 0.79, "neighbours_A": {"N": [1.78, 1.79]}, "next_atom_beyond_those_A": 2.63, "Voronoi_volume_A3": 11.9, "from_the_nearest_Ta_site_A": 0.73, "Bader_charge_e": 1.22, "moment_muB": 0.01}, "emptiest_Ta_site_before_it_was_emptied": {"height_A": 0.83, "neighbours_A": {"N": [2.11, 2.2, 2.21, 2.23, 2.39]}, "next_atom_beyond_those_A": 2.73, "Voronoi_volume_A3": 11.6}, "nearest_atom_to_that_site_now_A": 2.31, "Si_to_that_A": 3.51, "over_the_lowest_form_eV": {"r²SCAN": 0.51}}, {"form": "C", "Si": {"height_A": 0.79, "neighbours_A": {"N": [1.8, 1.8]}, "next_atom_beyond_those_A": 2.63, "Voronoi_volume_A3": 12.5, "from_the_nearest_Ta_site_A": 0.69, "Bader_charge_e": 1.24, "moment_muB": 0.02}, "emptiest_Ta_site_before_it_was_emptied": {"height_A": 2.08, "neighbours_A": {"N": [2.17, 2.23, 2.23, 2.24, 2.25, 2.4]}, "next_atom_beyond_those_A": 2.86, "Voronoi_volume_A3": 11.1}, "nearest_atom_to_that_site_now_A": 2.16, "Si_to_that_A": 2.91, "over_the_lowest_form_eV": {"r²SCAN": 0.51}}, {"form": "D", "Si": {"height_A": 0.08, "neighbours_A": {"N": [1.77, 1.8, 1.82]}, "next_atom_beyond_those_A": 2.48, "Voronoi_volume_A3": 10.8, "from_the_nearest_Ta_site_A": 1.17, "Bader_charge_e": 2.18, "moment_muB": 0.01}, "emptiest_Ta_site_before_it_was_emptied": {"height_A": 0.83, "neighbours_A": {"N": [2.11, 2.2, 2.21, 2.23, 2.39]}, "next_atom_beyond_those_A": 2.73, "Voronoi_volume_A3": 11.6}, "nearest_atom_to_that_site_now_A": 2.07, "Si_to_that_A": 2.38, "over_the_lowest_form_eV": {"r²SCAN": 1.34}}], "main_hops": [{"hop": 1, "between_forms": ["D", "D"], "atoms_that_move_A": [["Si", 1.39]], "Si_at_the_top": {"height_A": 0.0, "neighbours_A": {"N": [1.7, 1.7, 1.7]}, "next_atom_beyond_those_A": 2.59, "Voronoi_volume_A3": 11.4, "Bader_charge_e": 2.87, "moment_muB": 0.02}, "top_over_its_two_ends_eV": {"r²SCAN": [0.68, 0.68]}, "top_over_the_lowest_form_eV": {"r²SCAN": 2.02}}, {"hop": 2, "between_forms": ["B", "C"], "atoms_that_move_A": [["Ta", 2.6]], "Ta_at_the_top": {"height_A": 1.51, "neighbours_A": {"N": [1.94, 2.01]}, "next_atom_beyond_those_A": 2.46, "Voronoi_volume_A3": 13.8, "Bader_charge_e": 1.91, "moment_muB": -0.02}, "top_over_its_two_ends_eV": {"r²SCAN": [2.55, 2.55]}, "top_over_the_lowest_form_eV": {"r²SCAN": 3.06}}], "lowest_route_along_[1-100]": {"hops_in_a_repeat": 9, "repeat_A": {"[1-100]": 2.54, "[11-2-6]": 3.24}, "highest_hop": 2, "migration_barrier_eV": {"r²SCAN": 3.06, "PBEsol": 3.0, "RPBE": 2.78}}, "lowest_route_along_[11-2-6]": {"hops_in_a_repeat": 9, "repeat_A": {"[1-100]": 2.54, "[11-2-6]": 3.24}, "highest_hop": 2, "migration_barrier_eV": {"r²SCAN": 3.06, "PBEsol": 3.0, "RPBE": 2.78}}}], "result": {"in the perfect crystal": {"migration_barrier_eV": {"r²SCAN": 3.78, "PBEsol": 3.64, "RPBE": 3.33}}, "along [1-100]": {"migration_barrier_eV": {"r²SCAN": 3.06, "PBEsol": 3.0, "RPBE": 2.78}}, "along [11-2-6]": {"migration_barrier_eV": {"r²SCAN": 3.06, "PBEsol": 3.0, "RPBE": 2.78}}, "segregation_energy_eV_negative_if_bound": {"r²SCAN": -2.8, "PBEsol": -2.7, "RPBE": -2.62}, "easiest_top_over_the_lowest_state_in_the_perfect_crystal_eV": {"r²SCAN": 0.26, "PBEsol": 0.3, "RPBE": 0.16}, "easiest_direction_less_the_perfect_crystal_eV": {"r²SCAN": -0.72, "PBEsol": -0.64, "RPBE": -0.56}, "agreement": "The methods agree on the sign. In r²SCAN, PBEsol and RPBE the migration barrier is lower along the boundary. They span 0.16 eV, or 22% of the largest.", "with_the_segregation_energy_counted": {"about": "That difference plus the segregation energy is the change in the activation energy of the flux that this defect carries, while it's dilute and in equilibrium with the perfect crystal. A strongly bound one soon fills its sites, and then gains less. Another defect may carry more.", "easiest_direction_less_the_perfect_crystal_eV": {"r²SCAN": -3.52, "PBEsol": -3.34, "RPBE": -3.17}, "agreement": "The methods agree on the sign. In r²SCAN, PBEsol and RPBE that flux has a lower activation energy along the boundary. They span 0.35 eV, or 10% of the largest."}, "second_code": "On the same structures and the relaxations' k-points, r²SCAN gives the easiest route a migration barrier of 3.06 eV in our DFT code and 3.08 eV in VASP, 1% apart.", "log10_rates": {"about": "The common logarithm of (kT/h) exp(−E/kT), per second, with that migration barrier as E. The prefactor is assumed, and entropies and correlation are left out, so it may be off by a few powers of ten. It's for a defect that is already there.", "at_100_C": {"easiest direction": {"r²SCAN": -28.4, "PBEsol": -27.6, "RPBE": -24.7, "spread": 3.7}, "perfect crystal": {"r²SCAN": -38.2, "PBEsol": -36.3, "RPBE": -32.1, "spread": 6.1}}, "at_400_C": {"easiest direction": {"r²SCAN": -9.8, "PBEsol": -9.3, "RPBE": -7.7, "spread": 2.1}, "perfect crystal": {"r²SCAN": -15.2, "PBEsol": -14.1, "RPBE": -11.8, "spread": 3.4}}}}, "structures": {"of": "Si in place of Ta, with one Ta vacancy, at the boundary, relaxed in r²SCAN", "cell_A": [[5.0862, 6.4738, 0.0], [-5.0862, 6.4738, 0.0], [0.0, 0.0, 29.3503]], "boundary_at_z_A": 14.68, "symbols": "N N N N N N N N N N N N Ta Ta Ta Ta Ta Ta Ta Ta N N N N N N N N N N N N N N N N N N N N N N N N N N N N N N N N N N N N N N N N N N N N N N N N N N N N N N N N N N N N N N N N N N N N N N N N N N N N Ta Ta Ta Ta Ta Ta Ta Ta Ta Ta Ta Ta Ta Ta Ta Ta Ta Ta Ta Ta Ta Ta Ta Ta Ta Ta Ta Ta Ta Ta Ta Ta Ta Ta Ta Ta Ta Ta Ta Ta Ta Ta Ta Ta Ta Ta Ta Ta Ta Ta Ta Ta Ta Ta Ta Ta Ta Ta Ta Ta Ta Ta Ta Ta Ta Ta Ta Ta Ta Ta Ta Ta Ta Ta Ta Ta Ta Ta Si", "lowest_form_A": [[0.0, 4.42, 0.0], [-0.19, 1.8, 1.52], [0.19, 1.8, 27.83], [-2.54, 7.65, 0.0], [-2.73, 5.04, 1.52], [-2.36, 5.04, 27.83], [2.54, 7.65, 0.0], [2.36, 5.04, 1.52], [2.73, 5.04, 27.83], [-0.0, 10.89, 0.0], [-0.19, 8.28, 1.52], [0.19, 8.28, 27.83], [1.46, 3.14, 0.83], [-1.46, 3.14, 28.52], [-1.08, 6.38, 0.83], [-4.0, 6.38, 28.52], [4.0, 6.38, 0.83], [1.08, 6.38, 28.52], [1.46, 9.62, 0.83], [-1.46, 9.62, 28.52], [-0.18, 5.74, 2.75], [-0.18, 3.17, 4.07], [-0.17, 0.59, 5.38], [-0.17, 4.48, 6.69], [-0.17, 1.91, 8.0], [-0.17, 5.8, 9.3], [-0.18, 3.22, 10.63], [-0.28, 0.72, 11.9], [-0.33, 4.68, 13.12], [0.01, 1.99, 14.67], [0.15, 4.76, 16.2], [0.19, 0.79, 17.4], [0.18, 3.35, 18.72], [0.17, 5.92, 20.04], [0.17, 2.0, 21.35], [0.17, 4.57, 22.66], [0.17, 0.65, 23.97], [0.18, 3.21, 25.28], [0.18, 5.77, 26.6], [-2.73, 8.98, 2.75], [-2.72, 6.4, 4.07], [-2.72, 3.82, 5.38], [-2.71, 7.72, 6.69], [-2.72, 5.14, 8.0], [-2.72, 9.03, 9.32], [-2.67, 6.47, 10.51], [-2.69, 3.83, 11.89], [-2.68, 7.7, 13.21], [-2.45, 5.26, 14.91], [-2.38, 7.98, 16.17], [-2.37, 4.02, 17.43], [-2.37, 6.6, 18.73], [-2.38, 9.16, 20.03], [-2.37, 5.24, 21.35], [-2.37, 7.8, 22.66], [-2.37, 3.88, 23.97], [-2.37, 6.45, 25.28], [-2.36, 9.01, 26.6], [2.36, 8.98, 2.75], [2.37, 6.4, 4.07], [2.37, 3.82, 5.38], [2.37, 7.72, 6.69], [2.37, 5.14, 8.01], [2.36, 9.04, 9.32], [2.36, 6.46, 10.63], [2.39, 3.93, 11.84], [2.37, 7.86, 13.22], [2.64, 5.47, 14.83], [2.71, 8.02, 16.22], [2.69, 4.03, 17.38], [2.71, 6.6, 18.73], [2.71, 9.15, 20.05], [2.71, 5.24, 21.35], [2.71, 7.8, 22.66], [2.72, 3.88, 23.97], [2.72, 6.45, 25.28], [2.73, 9.01, 26.6], [-0.18, 12.22, 2.75], [-0.18, 9.64, 4.08], [-0.17, 7.06, 5.38], [-0.17, 10.96, 6.69], [-0.17, 8.38, 8.0], [-0.17, 12.27, 9.33], [-0.17, 9.73, 10.63], [-0.18, 7.13, 11.94], [-0.38, 11.05, 13.26], [0.04, 8.66, 14.66], [0.18, 11.21, 16.2], [0.17, 7.28, 17.39], [0.17, 9.83, 18.72], [0.17, 12.39, 20.04], [0.17, 8.48, 21.35], [0.17, 11.04, 22.66], [0.17, 7.12, 23.97], [0.18, 9.68, 25.28], [0.18, 12.24, 26.6], [-1.03, 3.79, 2.08], [1.52, 4.46, 3.42], [-1.02, 5.11, 4.72], [-1.02, 2.54, 6.04], [1.52, 3.19, 7.35], [-1.03, 3.85, 8.65], [-1.03, 1.28, 9.98], [1.52, 1.84, 11.32], [-1.01, 2.65, 12.62], [-1.46, 3.38, 15.49], [1.03, 2.76, 16.72], [-1.53, 2.07, 18.08], [1.02, 1.4, 19.37], [1.02, 3.96, 20.69], [-1.53, 3.28, 22.0], [1.02, 2.61, 23.31], [1.02, 5.17, 24.62], [-1.52, 4.5, 25.93], [1.03, 3.81, 27.27], [-3.57, 7.03, 2.08], [-1.02, 7.7, 3.42], [-3.56, 8.35, 4.73], [-3.56, 5.77, 6.04], [-1.02, 6.43, 7.34], [-3.55, 7.09, 8.66], [-3.54, 4.52, 9.99], [-1.05, 5.18, 11.23], [-1.13, 6.41, 13.86], [-3.98, 6.55, 15.49], [-1.51, 5.98, 16.78], [-4.08, 5.3, 18.09], [-1.52, 4.63, 19.39], [-1.53, 7.2, 20.69], [-4.07, 6.52, 22.0], [-1.52, 5.84, 23.31], [-1.52, 8.4, 24.62], [-4.07, 7.74, 25.93], [-1.52, 7.05, 27.27], [1.51, 7.03, 2.08], [4.07, 7.7, 3.42], [1.52, 8.35, 4.73], [1.52, 5.77, 6.04], [4.07, 6.43, 7.35], [1.52, 7.09, 8.67], [1.53, 4.5, 9.98], [4.05, 5.18, 11.3], [1.49, 5.8, 12.63], [4.06, 6.49, 13.8], [1.1, 6.71, 15.45], [3.57, 6.0, 16.74], [1.01, 5.31, 18.07], [3.56, 4.64, 19.38], [3.56, 7.2, 20.69], [1.02, 6.52, 22.0], [3.56, 5.84, 23.31], [3.56, 8.4, 24.62], [1.02, 7.74, 25.93], [3.57, 7.05, 27.27], [-1.03, 10.27, 2.08], [1.52, 10.94, 3.42], [-1.02, 11.59, 4.73], [-1.02, 9.01, 6.04], [1.52, 9.67, 7.35], [-1.01, 10.33, 8.67], [-1.02, 7.75, 9.96], [1.52, 8.41, 11.32], [-1.06, 9.09, 12.63], [1.42, 10.03, 13.79], [-1.54, 9.96, 15.38], [1.0, 9.25, 16.72], [-1.54, 8.56, 18.04], [1.01, 7.88, 19.37], [1.01, 10.43, 20.69], [-1.53, 9.76, 22.0], [1.02, 9.08, 23.31], [1.02, 11.64, 24.62], [-1.52, 10.97, 25.93], [1.03, 10.28, 27.27], [1.52, 2.62, 13.86]], "top_of_the_easiest_route_A": [[0.0, 4.42, 0.0], [-0.19, 1.8, 1.52], [0.19, 1.8, 27.83], [-2.54, 7.65, 0.0], [-2.73, 5.04, 1.52], [-2.36, 5.04, 27.83], [2.54, 7.65, 0.0], [2.36, 5.04, 1.52], [2.73, 5.04, 27.83], [0.0, 10.89, 0.0], [-0.19, 8.28, 1.52], [0.19, 8.28, 27.83], [1.46, 3.14, 0.83], [-1.46, 3.14, 28.52], [-1.08, 6.38, 0.83], [-4.0, 6.38, 28.52], [4.0, 6.38, 0.83], [1.08, 6.38, 28.52], [1.46, 9.62, 0.83], [-1.46, 9.62, 28.52], [-0.17, 5.76, 2.75], [-0.15, 3.19, 4.07], [-0.14, 0.62, 5.37], [-0.13, 4.52, 6.68], [-0.12, 1.95, 8.0], [-0.1, 5.87, 9.29], [-0.11, 3.28, 10.62], [-0.1, 0.72, 11.9], [-0.18, 4.74, 13.11], [0.08, 1.83, 14.5], [0.19, 4.83, 16.13], [0.07, 0.78, 17.41], [0.06, 3.3, 18.74], [0.12, 5.86, 20.05], [0.12, 1.95, 21.35], [0.13, 4.53, 22.67], [0.14, 0.62, 23.98], [0.15, 3.19, 25.28], [0.17, 5.76, 26.6], [-2.71, 8.99, 2.75], [-2.7, 6.42, 4.07], [-2.68, 3.85, 5.37], [-2.67, 7.76, 6.68], [-2.66, 5.18, 7.99], [-2.65, 9.09, 9.29], [-2.65, 6.52, 10.59], [-2.62, 3.95, 11.95], [-2.6, 7.78, 13.07], [-2.62, 5.36, 14.58], [-2.36, 7.88, 16.14], [-2.43, 3.97, 17.52], [-2.43, 6.56, 18.72], [-2.44, 9.09, 20.02], [-2.42, 5.2, 21.36], [-2.41, 7.76, 22.66], [-2.4, 3.86, 23.98], [-2.39, 6.43, 25.28], [-2.37, 8.99, 26.6], [2.37, 8.99, 2.75], [2.39, 6.42, 4.07], [2.4, 3.85, 5.37], [2.41, 7.76, 6.68], [2.43, 5.19, 7.99], [2.43, 9.09, 9.32], [2.44, 6.53, 10.62], [2.48, 3.98, 11.84], [2.49, 7.95, 13.2], [2.66, 5.41, 14.82], [2.63, 7.96, 16.26], [2.76, 4.04, 17.44], [2.64, 6.51, 18.76], [2.64, 9.1, 20.1], [2.66, 5.19, 21.36], [2.67, 7.76, 22.68], [2.68, 3.86, 23.98], [2.7, 6.42, 25.28], [2.71, 8.99, 26.6], [-0.17, 12.23, 2.75], [-0.15, 9.66, 4.07], [-0.14, 7.09, 5.37], [-0.13, 11.0, 6.68], [-0.12, 8.42, 7.99], [-0.11, 12.33, 9.29], [-0.09, 9.75, 10.61], [-0.09, 7.2, 11.93], [-0.09, 11.1, 13.13], [-0.0, 8.62, 14.7], [0.16, 11.16, 16.2], [0.11, 7.21, 17.43], [0.12, 9.77, 18.75], [0.12, 12.36, 20.05], [0.11, 8.43, 21.36], [0.13, 11.0, 22.67], [0.14, 7.09, 23.98], [0.15, 9.66, 25.28], [0.17, 12.23, 26.6], [-1.02, 3.8, 2.08], [1.54, 4.48, 3.41], [-0.99, 5.14, 4.72], [-0.98, 2.57, 6.03], [1.57, 3.24, 7.34], [-0.96, 3.9, 8.65], [-0.95, 1.34, 9.97], [1.61, 2.01, 11.25], [-0.88, 2.72, 12.65], [-0.12, 2.91, 16.19], [-1.67, 2.0, 18.15], [0.92, 1.36, 19.36], [0.96, 3.9, 20.69], [-1.57, 3.24, 22.02], [0.98, 2.58, 23.32], [0.99, 5.14, 24.63], [-1.54, 4.48, 25.94], [1.02, 3.8, 27.27], [-3.56, 7.04, 2.08], [-1.0, 7.72, 3.41], [-3.54, 8.38, 4.72], [-3.52, 5.81, 6.03], [-0.97, 6.47, 7.34], [-3.5, 7.14, 8.65], [-3.49, 4.56, 9.96], [-0.94, 5.24, 11.24], [-3.5, 5.88, 12.58], [-1.04, 6.49, 13.84], [-4.01, 6.56, 15.55], [-1.55, 5.86, 16.73], [-4.11, 5.26, 18.1], [-1.59, 4.58, 19.4], [-1.58, 7.15, 20.68], [-4.11, 6.48, 22.01], [-1.56, 5.81, 23.32], [-1.55, 8.38, 24.63], [-4.08, 7.72, 25.94], [-1.52, 7.04, 27.27], [1.52, 7.04, 2.08], [4.08, 7.72, 3.41], [1.55, 8.38, 4.72], [1.56, 5.81, 6.03], [4.12, 6.47, 7.34], [1.58, 7.14, 8.66], [1.6, 4.58, 9.96], [4.14, 5.22, 11.25], [1.56, 5.84, 12.62], [4.08, 6.51, 13.83], [1.1, 6.63, 15.51], [3.54, 5.94, 16.76], [0.98, 5.2, 18.07], [3.51, 4.58, 19.38], [3.51, 7.14, 20.72], [0.97, 6.47, 22.01], [3.52, 5.81, 23.32], [3.54, 8.38, 24.63], [1.0, 7.72, 25.94], [3.56, 7.04, 27.27], [-1.02, 10.28, 2.08], [1.54, 10.95, 3.41], [-0.99, 11.61, 4.72], [-0.98, 9.04, 6.03], [1.57, 9.71, 7.34], [-0.96, 10.37, 8.64], [-0.95, 7.81, 9.96], [1.62, 8.47, 11.31], [-0.93, 9.16, 12.6], [1.59, 9.79, 13.92], [-1.63, 9.82, 15.51], [0.98, 9.18, 16.8], [-1.59, 8.49, 18.02], [0.94, 7.8, 19.4], [0.96, 10.38, 20.71], [-1.57, 9.71, 22.01], [0.98, 9.05, 23.32], [0.99, 11.62, 24.63], [-1.54, 10.96, 25.94], [1.02, 10.28, 27.27], [1.56, 2.63, 13.84]]}, "notes_on_the_results": {"doubts": ["For Si in place of Ta, with one Ta vacancy, in the perfect crystal: the final single point at its highest point in any direction is magnetic, which lowers it by 0.07 eV in r²SCAN, and it wasn't relaxed in that state."]}, "run_times": ["search for forms and paths on the learned potential PET-MAD (175 atoms): 4,233 s on 16 vCPUs (AMD EPYC).", "r²SCAN relaxations of forms, paths and saddles in our DFT code, 8 runs (175 atoms): 24 to 187 s each on one H100.", "force constants on the learned potential PET-MAD, from which DFT's optimiser starts, 7 runs (175 atoms): 58 to 291 s each on 8 vCPUs (AMD EPYC).", "r²SCAN relaxations of forms, paths and saddles in our DFT code, in which at least one calculation stopped for want of memory: 613 s on 8 vCPUs (AMD EPYC 9755).", "search for forms and paths on the learned potential PET-MAD, 8 runs (127 to 175 atoms): 3 to 2,599 s each on 8 vCPUs (AMD EPYC, Intel Xeon).", "r²SCAN single point, with a search for lower electronic states, in our DFT code, 12 runs (127 to 432 atoms): 97 to 419 s each on one H100.", "PBEsol stresses of the perfect crystal, for its lattice, in our DFT code (2 atoms): 7 s on 16 vCPUs (AMD EPYC).", "PBEsol single point, with a search for lower electronic states, in our DFT code, 4 runs (127 to 175 atoms): 26 to 37 s each on one H100.", "RPBE stresses of the perfect crystal, for its lattice, in our DFT code (2 atoms): 10 s on 16 vCPUs (AMD EPYC).", "RPBE single point, with a search for lower electronic states, in our DFT code, 4 runs (127 to 175 atoms): 32 to 73 s each on one H100.", "r²SCAN single point, with a search for lower electronic states, in our DFT code, 2 runs (128 to 176 atoms): 491 to 1,154 s each on 16 vCPUs (AMD EPYC, Intel Xeon).", "PBEsol single point, with a search for lower electronic states, in our DFT code, 2 runs (128 to 176 atoms): 308 to 2,085 s each on 16 vCPUs (AMD EPYC, AMD EPYC 9755).", "RPBE single point, with a search for lower electronic states, in our DFT code, 2 runs (128 to 176 atoms): 261 to 969 s each on 16 vCPUs (AMD EPYC, Intel Xeon 6975P-C).", "r²SCAN relaxations of forms, paths and saddles in our DFT code, 5 runs (127 atoms): 738 to 4,443 s each on 8 vCPUs (AMD EPYC 9755).", "r²SCAN relaxation in our DFT code (127 atoms): 532 s on 8 vCPUs (Intel Xeon).", "r²SCAN relaxation in our DFT code (431 atoms): 48 s on one H100."]}